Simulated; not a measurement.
{"formula": "NaGe", "space_group": "C2/c", "property": "effective masses", "method": {"name": "r²SCAN without spin–orbit coupling or phonons, as the bare bands' conductivity masses, averaged over each edge's carriers at 300 K", "program": "The DFT code and BoltzTraP2 26.3.1", "known_error": "In our tests against HSE06 with spin–orbit coupling, r²SCAN's mean masses were 8% off for the electrons of 12 semiconductors and 13% off for the holes of nine, which were mostly too light."}, "notes": ["A carrier's mass is the harmonic mean over directions.", "The distance to the next band is the least at one k-point, among the states within 0.1 eV of the edge.", "Coordinates of k are in the reciprocal axes of the conventional cell."], "values": {"electron_mass_mₑ": 0.27, "electron_masses_by_direction_mₑ": {"at 10° from a": 0.17, "at 10° from the normal to the ab plane": 0.4, "along b": 0.41}, "electron_density_of_states_mass_mₑ": 0.31, "effective_density_of_conduction_states_at_300_K_per_cm3": 4.2e+18, "conduction_bottom_at": "zone-boundary point k = (1, 0, 0)", "distance_to_the_next_conduction_band_eV": 0.16, "hole_mass_mₑ": 0.74, "hole_masses_by_direction_mₑ": {"along b": 0.3, "at 4° from [101]": 1.6, "along [10−1]": 12}, "hole_density_of_states_mass_mₑ": 2.9, "effective_density_of_valence_states_at_300_K_per_cm3": 1.3e+20, "valence_top_at": "near k = (0.25, 0.5, −0.25)", "distance_to_the_next_valence_band_eV": 0.05}, "structure": {"cell": {"a": 12.182, "b": 6.546, "c": 11.185, "beta": 117.87}, "sites": [["Na", "8f", 0.1335, 0.0869, 0.4486], ["Na", "8f", 0.1435, 0.3351, 0.1416], ["Ge", "8f", 0.0682, 0.1951, 0.6866], ["Ge", "8f", 0.1003, 0.4623, 0.8623]], "relaxed_in": "r²SCAN", "starting_structure": "a guess, made by putting other elements into another crystal's structure, and relaxing or resizing it with learned potentials"}, "ground_state": {"method": "r²SCAN", "program": "dft", "energy_above_hull_meV_per_atom": 0, "magnetic_order": "none"}, "notes_on_the_results": {"notes": ["The remaining notes are on the crystal's structure and ground state.", "At its size, the gap in r²SCAN is typically 20 to 40% too narrow, by our tests, and can be under half the real one."]}, "run_times": {"this_property": ["r²SCAN single point with band energies, 6 runs (16 atoms, 24 k-points): from 11 s (bands at 50 k-points) to 40 s (bands at 320 k-points) on 16 vCPUs (Intel Xeon), summing to 2.5 min.", "r²SCAN single point with band energies (16 atoms, 24 k-points, bands at 1 k-point): 13 s on 4 vCPUs (Intel Xeon).", "BoltzTraP2, band interpolation and Boltzmann transport (16 atoms, 5 bands, 728 irreducible k-points): 26 s on 4 vCPUs (Intel Xeon).", "Together these used 42 vCPU-minutes."]}}